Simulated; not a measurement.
{"formula": "CsCmMo2O8", "space_group": "Pccm", "property": "effective masses", "method": {"name": "r²SCAN without spin–orbit coupling or phonons, as the bare bands' conductivity masses, averaged over each edge's carriers at 300 K", "program": "The DFT code and BoltzTraP2 26.3.1"}, "notes": ["A carrier's mass is the harmonic mean over directions.", "The distance to the next band is the least at one k-point, among the states within 0.1 eV of the edge.", "The moments are held in their order, which a real crystal may have lost at 300 K. Another order, even of nearly the same energy, can halve or double a heavy mass.", "Values are capped at 50 mₑ. A heavier mass is only rough, and the interpolation's noise can make it far too light.", "In reality an actinide's 5f bands are much changed by spin–orbit coupling and by correlation, which are left out, so the figures for any edge that is made of them are only a rough guide.", "Coordinates of k are in the reciprocal axes of the conventional cell.", "The remaining notes are on the crystal's structure and ground state.", "Nearly all the compounds of Cm from which the hull is built are copies of like elements' compounds, so a missing competing phase is likelier than usual.", "In a wide-gap oxide of Ti, V, Nb, Ta, Mo or W, the gap in r²SCAN is typically 0 to 15% below the measured edge of absorption, by our tests.", "With spin–orbit coupling a gap in r²SCAN is usually too narrow, so it needn't be nearer the real one than the gap without.", "r²SCAN can choose the wrong magnetic order, or give one to a crystal that really has none."], "caution": "Some of these results are doubtful; see the notes after them.", "structure": {"cell": {"a": 5.105, "b": 9.632, "c": 8.208}, "sites": [["Cs", "2e", 0, 0, 0.25], ["Cm", "2g", 0, 0.5, 0.25], ["Mo", "4q", 0.4797, 0.3018, 0], ["O", "4q", 0.2558, 0.5688, 0], ["O", "4q", 0.3796, 0.8605, 0], ["O", "8r", 0.2664, 0.3102, 0.1711]], "relaxed_in": "r²SCAN", "starting_structure": "a guess, made by putting other elements into another crystal's structure, with its cell estimated from like compounds, by learned potentials and a fit to DFT's volumes"}, "values": {"electron_mass_mₑ": 3.6, "electron_masses_by_direction_mₑ": {"along a": 2.2, "along c": 2.8, "along b": 43}, "electron_density_of_states_mass_mₑ": 4.2, "effective_density_of_conduction_states_at_300_K_per_cm3": 2.2e+20, "conduction_bottom_at": "zone-boundary point k = (0, 0.5, 0)", "distance_to_the_next_conduction_band_of_its_spin_eV": 0.02, "hole_mass_mₑ": 12, "hole_masses_by_direction_mₑ": {"along a": 4.4, "along c": 43, "along b": "over 50"}, "hole_density_of_states_mass_mₑ": 10, "effective_density_of_valence_states_at_300_K_per_cm3": 8.1e+20, "valence_top_at": "zone-boundary point k = (0.5, 0, 0.5)", "distance_to_the_next_valence_band_of_its_spin_eV": 0.07}, "ground_state": {"method": "r²SCAN", "program": "dft", "energy_above_hull_meV_per_atom": 0, "magnetic_order": "antiferromagnetic"}, "notes_on_the_results": {"notes": ["Holes, whose edge lies at the zone-boundary point k = (0.5, 0, 0.5): 4.41 mₑ along a, 42.6 along c and over 3500 along b, with a harmonic mean of 12.0. Their density-of-states mass, with all bands and valleys, is 10.1 mₑ. At the edge's own wavevector, the next band of its spin lies 0.12 eV lower. Among the states within 0.1 eV of the edge, that vertical distance falls to about 0.07 eV.", "HSE06 puts the valence top at Γ, so the holes' masses may differ from these."], "on_the_method": {"known_error": "We have no test on magnets or on bands as narrow as its electrons' and holes', whose masses depend strongly on the functional, and whose real carriers often hop as small polarons."}}, "run_times": {"this_property": ["r²SCAN single point with band energies, 6 runs (24 atoms, 108 k-points, spin-polarised): from 75 s (bands at 2 k-points) to 8.4 min (bands at 320 k-points) on 16 vCPUs, summing to 20 min.", "BoltzTraP2, band interpolation and Boltzmann transport (24 atoms, 30 bands, 251 irreducible k-points): 8 s on 4 vCPUs (AMD EPYC).", "Together these used 5.4 vCPU-hours."]}}